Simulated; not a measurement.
{"formula": "Ba3Al2Se6", "space_group": "C2/c", "property": "effective masses", "method": {"name": "r²SCAN+rVV10 without spin–orbit coupling or phonons, as the bare bands' conductivity masses, averaged over each edge's carriers at 300 K", "program": "The DFT code and BoltzTraP2 26.3.1", "known_error": "In our tests against HSE06 with spin–orbit coupling, r²SCAN's mean masses were 8% off for the electrons of 12 semiconductors and 13% off for the holes of nine, which were mostly too light."}, "notes": ["A carrier's mass is the harmonic mean over directions.", "The distance to the next band is the least at one k-point, among the states within 0.1 eV of the edge.", "Coordinates of k are in the reciprocal axes of the conventional cell.", "The remaining notes are on the crystal's structure and ground state.", "The gap in r²SCAN+rVV10 is typically 20 to 30% too narrow, by our tests."], "values": {"electron_mass_mₑ": 1.2, "electron_masses_by_direction_mₑ": {"along b": 0.88, "along c": 0.94, "normal to the bc plane": 2.6}, "electron_density_of_states_mass_mₑ": 2.0, "effective_density_of_conduction_states_at_300_K_per_cm3": 6.9e+19, "conduction_bottom_at": "near k = (0, 0.25, 0)", "distance_to_the_next_conduction_band_eV": 0.04, "hole_mass_mₑ": 1.3, "hole_masses_by_direction_mₑ": {"at 3° from c": 0.65, "along b": 2.3, "at 3° from the normal to the bc plane": 3.6}, "hole_density_of_states_mass_mₑ": 1.5, "effective_density_of_valence_states_at_300_K_per_cm3": 4.4e+19, "valence_top_at": "Γ", "distance_to_the_next_valence_band_eV": 0.15}, "structure": {"cell": {"a": 9.422, "b": 14.949, "c": 9.388, "beta": 91.79}, "sites": [["Ba", "4e", 0, 0.0354, 0.25], ["Ba", "8f", 0.0956, 0.3616, 0.0123], ["Al", "8f", 0.1837, 0.1639, 0.5652], ["Se", "8f", 0.0628, 0.1418, 0.9575], ["Se", "8f", 0.1805, 0.4533, 0.3335], ["Se", "8f", 0.2243, 0.3083, 0.6718]], "relaxed_in": "r²SCAN+rVV10", "starting_structure": "a guess, made by putting other elements into another crystal's structure, and relaxing or resizing it with learned potentials"}, "ground_state": {"method": "r²SCAN+rVV10", "program": "dft", "energy_above_hull_meV_per_atom": 7, "magnetic_order": "none"}, "run_times": {"this_property": ["r²SCAN+rVV10 single point with band energies, 6 runs (22 atoms, 16 k-points): from 17 s (bands at 32 k-points) to 94 s (bands at 320 k-points) on 16 vCPUs (AMD EPYC), summing to 4.7 min.", "r²SCAN+rVV10 single point with band energies (22 atoms, 16 k-points, bands at 1 k-point): 16 s on 4 vCPUs (AMD EPYC).", "BoltzTraP2, band interpolation and Boltzmann transport (22 atoms, 9 bands, 573 irreducible k-points): 14 s on 4 vCPUs (AMD EPYC).", "Together these used 77 vCPU-minutes."]}}